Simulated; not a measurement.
{"material": "P2₁/m TaSe₃(10-2) on Cmc2₁ Ag₂GeS₃(100)", "family": "metals on semiconductors and insulators", "design": {"substrate": "Ag2GeS3", "film": "TaSe3", "fit": 1}, "method": "One abrupt interface between two stoichiometric slabs in vacuum, at 0 K, with the film strained to the substrate. Indices are on the axes of each space group's standard setting. Each crystal was relaxed beforehand in r²SCAN+rVV10 in VASP. The learned potential PET-MAD ranked its faces and endings, and with D3 chose the arrangement, and but for magnetic metals and some other magnets set the film's thinning and inner displacements and each slab's far face, which DFT holds as they are. r²SCAN+rVV10 in our DFT code (PAW, 480 eV, dipole correction) relaxed up to 6 Å on each side of the interface, and the same atoms of each slab alone, for up to three pairs of endings. The values are those of the pair with the highest work of separation less the cost of its two cuts, which is the potential's less what the bare slabs gain in DFT. Band edges are those of the unstrained bulk crystals in HSE06, plus any spin–orbit shift from r²SCAN in VASP, lined up by the atoms' potentials in each slab's middle, and followed to the interface along any field there.", "check_against_measurements": {"summary": "The barriers were compared with published measurements on 249 pairs, whatever face was measured and with a pair's two barriers related by its measured gap, and were 0.45 eV off for electrons and 0.53 for holes (root mean square), with the largest misses on wide gaps. Their differences between two substrates under one metal beat predicting none, though for electrons only narrowly without the gaps of over 5 eV, but those between two metals on one substrate didn't: they were 0.44 eV off against 0.38, though 70% of those measured at 0.2 eV or more had the right sign. The works were compared with those of 62 pairs, mostly from liquid drops on ceramics or glass and then raised by 28% (the median by which the solid metals' calculated surface energies exceed their liquids' measured surface tensions), and were 0.76 J/m² too high on average, most of all on nitrides, SiC and diamond, and their differences were worse than predicting none (1.04 against 0.54 J/m²). The dipole is unchecked. Where two metals' barriers were calculated to differ by 0.65 eV or more, the measured difference was typically a third of that, so a ranking of metals is the calculation's, and may not hold in real contacts. The 25 electron barriers that were calculated at 0.6 eV or less, with 1.5 eV or more for holes, were 0.5 eV too low on average. About a fifth of the library was added after this comparison: most of its magnets, ordered alloys and semimetals, every crystal of over 24 atoms, and those with Pr, Nd or a noble gas. Eleven electron barriers with those metals, seven of them Cr's, were then 0.77 eV off, or 0.43 without Cr on BN, which was 2.2 eV too low. Three more were stopped unfinished.", "properties": {"electron barrier": {"bar": "missed, with an error in a change of substrate of 0.63 eV, against a bar of 0.40 and 1.31 for predicting no change", "least_change_taken_as_resolved": "0.65 eV"}, "hole barrier": {"bar": "missed, with an error in a change of substrate of 0.80 eV, against a bar of 0.40 and 1.71 for predicting no change", "least_change_taken_as_resolved": "0.8 eV"}}, "failed": {"a barrier's change between two metals on one substrate": "an error of 0.44 eV, against a bar of 0.40 and 0.38 for predicting no change", "work of separation": "an error in a change of 1.04 J/m², against a bar of 0.45 and 0.54 for predicting no change"}}, "known_limit": "Against measurements of liquid metals on crystals with a gap, this method's works of separation did worse than predicting no change. They are those of ideal, clean faces, and can be many times the measured ones, above all on diamond, SiC and nitrides.", "warnings": ["Nothing tests how far the two crystals would react in time, or whether this interface could be grown. Other faces, endings or oxygen contents can give very different values."], "substrate": {"formula": "Ag2GeS3", "space_group": "Cmc2_1", "lattice_lengths_A": [11.71, 6.995, 6.43], "face": "(100)", "cells_in_the_ending": 1, "outer_planes_before_relaxing": "Ag₂S₂, Ge₂S₂ at 1.8 Å", "on_the_relaxed_bare_face": "each element's outermost atom lies at a depth of 0.0 Å for S, 0.7 Å for Ag and 1.9 Å for Ge", "hse06_gap_eV": 1.62, "r2scan_rvv10_gap_without_spin_orbit_coupling_eV": 0.92, "spin_orbit_coupling_included": true, "bare_ionisation_energy_eV": 6.19, "bare_electron_affinity_eV": 4.57}, "film": {"formula": "TaSe3", "space_group": "P2_1/m", "lattice_lengths_A": [9.876, 3.516, 10.539], "face": "(10-2)", "cells_in_the_ending": 1, "outer_planes_before_relaxing": "Se, Se₂ at 1.3 Å, Ta at 1.9 Å, TaSe at 2.6 Å (the cut goes through a plane of TaSe₂, and leaves it partly filled, with Se)", "on_the_relaxed_bare_face": "each element's outermost atom lies at a depth of 0.0 Å for Se and 1.9 Å for Ta", "note": "The lattice lengths are the unstrained crystal's, and the bare levels the strained film's.", "bare_work_function_eV": 5.39}, "fit": "2 cells of TaSe₃(10-2) on 3 of Ag₂GeS₃(100), with [010] along [010], in 134.9 Å² and 240 atoms; the film is strained by −0.5% and −1.3% in the plane and +1.7% along its normal", "values": {"electron_barrier_eV": 0.8, "hole_barrier_eV": 0.82, "work_of_separation_J_per_m2": 0.14, "shortest_distance_across_A": 3.14, "interface_dipole_eV": 0.02}, "standard_errors": {}, "definitions": {"electron_barrier_eV": "The substrate's conduction edge less the Fermi level.", "hole_barrier_eV": "The Fermi level less the substrate's valence edge.", "work_of_separation_J_per_m2": "The energy to part the interface into two relaxed slabs, with the film still strained.", "shortest_distance_across_A": "The shortest distance between an atom of the substrate and one of the film.", "interface_dipole_eV": "How far joining raises the film's levels against the substrate's, from where a common vacuum level puts them."}, "search": ["the learned potential PET-MAD, with D3's dispersion, relaxed 32 placings, and has a work of separation of 0.14 J/m² for this one", "Ag₂GeS₃ ends, before relaxing and in one cell of its face, in Ag₂S₂, Ge₂S₂ at 1.8 Å", "TaSe₃ ends, before relaxing and in one cell of its face, in Se, Se₂ at 1.3 Å, Ta at 1.9 Å, TaSe at 2.6 Å (the cut goes through a plane of TaSe₂, and leaves it partly filled, with Se)"], "other_endings": [], "bonding": "shortest distance across 3.14 Å (Se–S, the film's atom first); contacts within 1.17 times their covalent radii and 0.7 Å of both atoms' shortest: none", "structure": {"cell_A": [[0.0, 6.995, 0.0], [-19.291, 0.0, 0.0], [0.0, 0.0, 56.0]], "symbols": "S S Ag Ag Ge Ge S S Ag Ag S S S S Ag Ag Ge Ge S S Ag Ag S S S S Ag Ag Ge Ge S S Ag Ag S S S S Ag Ag Ge Ge S S Ag Ag S S S S Ag Ag Ge Ge S S Ag Ag S S S S Ag Ag Ge Ge S S Ag Ag S S S S Ag Ag Ge Ge S S Ag Ag S S S S Ag Ag Ge Ge S S Ag Ag S S S S Ag Ag Ge Ge S S Ag Ag S S S S Ag Ag Ge Ge S S Ag Ag S S S S Ag Ag Ge Ge S S Ag Ag S S S S Ag Ag Ge Ge S S Ag Ag S S Se Se Se Ta Se Ta Se Se Se Se Se Ta Se Ta Se Se Se Se Ta Se Ta Se Se Se Se Se Se Ta Se Ta Se Se Se Se Ta Se Ta Se Se Se Se Se Ta Se Ta Se Se Se Se Se Se Ta Se Ta Se Se Se Se Se Ta Se Ta Se Se Se Se Ta Se Ta Se Se Se Se Se Se Ta Se Ta Se Se Se Se Ta Se Ta Se Se Se Se Se Ta Se Ta Se Se Se", "substrate_atoms": 144, "positions_from_the_learned_potential_A": [[-12.13, 2.04, 7.16], [-8.92, 4.96, 7.15], [-9.84, 2.77, 7.81], [-6.64, 4.23, 7.8], [-9.44, 5.89, 9.04], [-12.65, 1.11, 9.04], [-11.76, 6.01, 9.1], [-8.55, 0.99, 9.11], [-6.42, 4.48, 10.89], [-9.64, 2.52, 10.89], [-8.9, 4.89, 10.9], [-12.12, 2.11, 10.91], [-12.15, 5.64, 13.07], [-8.93, 1.36, 13.07], [-9.65, 5.96, 13.12], [-6.44, 1.04, 13.12], [-9.46, 2.38, 14.92], [-12.68, 4.62, 14.92], [-11.8, 2.51, 14.92], [-8.59, 4.49, 14.92], [-6.44, 1.04, 16.72], [-9.65, 5.96, 16.72], [-8.93, 1.36, 16.77], [-12.15, 5.64, 16.77], [-12.15, 2.14, 18.93], [-8.93, 4.86, 18.93], [-9.65, 2.46, 18.97], [-6.44, 4.53, 18.97], [-9.46, 5.87, 20.77], [-12.68, 1.12, 20.77], [-11.8, 6.01, 20.77], [-8.59, 0.99, 20.77], [-6.44, 4.53, 22.58], [-9.65, 2.46, 22.58], [-8.93, 4.86, 22.62], [-12.15, 2.14, 22.62], [-12.08, 5.58, 24.83], [-8.88, 1.38, 24.73], [-9.59, 5.97, 24.88], [-6.4, 0.98, 24.8], [-9.45, 2.42, 26.55], [-12.68, 4.58, 26.68], [-11.78, 2.48, 26.55], [-8.53, 4.5, 26.7], [-6.61, 0.73, 27.88], [-10.0, 6.23, 28.05], [-8.95, 1.4, 28.39], [-12.22, 5.4, 28.64], [-5.7, 2.04, 7.16], [-2.49, 4.96, 7.15], [-3.41, 2.77, 7.81], [-0.21, 4.23, 7.8], [-3.01, 5.89, 9.04], [-6.22, 1.11, 9.04], [-5.33, 6.01, 9.1], [-2.12, 0.99, 9.11], [-19.28, 4.48, 10.89], [-3.21, 2.52, 10.89], [-2.47, 4.89, 10.9], [-5.69, 2.11, 10.91], [-5.72, 5.64, 13.07], [-2.5, 1.36, 13.07], [-3.22, 5.96, 13.12], [-0.01, 1.04, 13.12], [-3.03, 2.38, 14.92], [-6.25, 4.62, 14.92], [-5.37, 2.51, 14.92], [-2.15, 4.49, 14.92], [-0.01, 1.04, 16.72], [-3.22, 5.96, 16.72], [-2.5, 1.36, 16.77], [-5.72, 5.64, 16.77], [-5.72, 2.14, 18.93], [-2.5, 4.86, 18.93], [-3.22, 2.46, 18.97], [-0.01, 4.53, 18.97], [-3.03, 5.87, 20.77], [-6.25, 1.12, 20.77], [-5.37, 6.01, 20.77], [-2.15, 0.99, 20.77], [-0.01, 4.53, 22.58], [-3.22, 2.46, 22.58], [-2.5, 4.86, 22.62], [-5.72, 2.14, 22.62], [-5.68, 5.6, 24.76], [-2.44, 1.38, 24.81], [-3.21, 6.02, 24.79], [-19.25, 0.98, 24.83], [-2.99, 2.39, 26.67], [-6.18, 4.6, 26.63], [-5.32, 2.49, 26.58], [-2.08, 4.47, 26.54], [-0.26, 0.67, 27.94], [-3.24, 6.28, 27.87], [-2.49, 1.52, 28.6], [-5.55, 5.56, 28.47], [-18.56, 2.04, 7.16], [-15.35, 4.96, 7.15], [-16.27, 2.77, 7.81], [-13.07, 4.23, 7.8], [-15.87, 5.89, 9.04], [-19.08, 1.11, 9.04], [-18.19, 6.01, 9.1], [-14.98, 0.99, 9.11], [-12.85, 4.48, 10.89], [-16.07, 2.52, 10.89], [-15.33, 4.89, 10.9], [-18.55, 2.11, 10.91], [-18.58, 5.64, 13.07], [-15.36, 1.36, 13.07], [-16.08, 5.96, 13.12], [-12.87, 1.04, 13.12], [-15.89, 2.38, 14.92], [-19.11, 4.62, 14.92], [-18.23, 2.51, 14.92], [-15.02, 4.49, 14.92], [-12.87, 1.04, 16.72], [-16.08, 5.96, 16.72], [-15.36, 1.36, 16.77], [-18.58, 5.64, 16.77], [-18.58, 2.14, 18.93], [-15.36, 4.86, 18.93], [-16.08, 2.46, 18.97], [-12.87, 4.53, 18.97], [-15.89, 5.87, 20.77], [-19.11, 1.12, 20.77], [-18.23, 6.01, 20.77], [-15.02, 0.99, 20.77], [-12.87, 4.53, 22.58], [-16.08, 2.46, 22.58], [-15.36, 4.86, 22.62], [-18.58, 2.14, 22.62], [-18.53, 5.58, 24.8], [-15.32, 1.39, 24.78], [-16.06, 6.02, 24.81], [-12.86, 0.93, 24.78], [-15.83, 2.36, 26.67], [-19.04, 4.57, 26.66], [-18.16, 2.46, 26.65], [-15.0, 4.48, 26.59], [-12.91, 0.69, 27.96], [-16.28, 6.29, 27.94], [-15.24, 1.44, 28.54], [-18.54, 5.51, 28.55], [-4.4, 1.53, 48.85], [-1.9, 6.78, 47.64], [-6.5, 1.53, 47.4], [-4.56, 6.78, 46.91], [-18.15, 6.78, 46.62], [-0.66, 1.54, 46.07], [-8.56, 1.54, 45.66], [-3.33, 1.53, 45.35], [-5.88, 6.78, 44.51], [-0.68, 6.78, 44.12], [-15.51, 1.58, 43.73], [-8.59, 6.8, 43.7], [-10.57, 1.56, 43.6], [-4.65, 1.53, 42.93], [-13.02, 6.82, 42.55], [-2.71, 6.77, 42.47], [-17.54, 1.57, 42.24], [-7.28, 1.54, 42.21], [-15.62, 6.83, 41.77], [-9.74, 6.82, 41.12], [-11.71, 1.58, 41.03], [-4.84, 6.76, 41.0], [-0.26, 1.56, 40.48], [-14.38, 1.57, 40.21], [-16.9, 6.81, 39.33], [-11.74, 6.83, 39.06], [-7.15, 1.63, 38.53], [-0.28, 6.81, 38.51], [-2.25, 1.57, 38.41], [-15.66, 1.57, 37.78], [-4.69, 6.84, 37.33], [-13.75, 6.82, 37.3], [-9.25, 1.6, 37.09], [-18.26, 1.57, 37.0], [-7.31, 6.86, 36.59], [-1.41, 6.83, 35.92], [-3.38, 1.6, 35.83], [-15.77, 6.81, 35.82], [-11.33, 1.59, 35.38], [-6.08, 1.62, 35.03], [-8.64, 6.85, 34.21], [-3.41, 6.84, 33.86], [-11.33, 6.84, 33.43], [-13.1, 1.59, 32.77], [-7.41, 1.61, 32.65], [-5.45, 6.85, 32.17], [-10.06, 1.6, 31.9], [-7.62, 6.84, 30.77], [-4.4, 5.03, 48.85], [-1.9, 3.28, 47.64], [-6.5, 5.03, 47.4], [-4.56, 3.28, 46.91], [-18.15, 3.28, 46.62], [-0.66, 5.04, 46.07], [-8.56, 5.04, 45.66], [-3.33, 5.03, 45.35], [-5.88, 3.28, 44.51], [-0.68, 3.29, 44.12], [-15.51, 5.08, 43.73], [-8.59, 3.3, 43.7], [-10.57, 5.06, 43.6], [-4.65, 5.02, 42.93], [-13.02, 3.32, 42.55], [-2.71, 3.28, 42.47], [-17.54, 5.07, 42.24], [-7.28, 5.04, 42.21], [-15.62, 3.33, 41.77], [-9.74, 3.32, 41.12], [-11.71, 5.07, 41.03], [-4.84, 3.26, 41.0], [-0.26, 5.05, 40.48], [-14.38, 5.07, 40.21], [-16.9, 3.31, 39.33], [-11.74, 3.33, 39.06], [-7.15, 5.13, 38.53], [-0.28, 3.32, 38.51], [-2.25, 5.07, 38.41], [-15.66, 5.07, 37.78], [-4.69, 3.35, 37.34], [-13.75, 3.32, 37.3], [-9.25, 5.11, 37.09], [-18.26, 5.07, 37.0], [-7.32, 3.36, 36.6], [-1.4, 3.33, 35.94], [-3.38, 5.09, 35.83], [-15.77, 3.31, 35.82], [-11.32, 5.09, 35.38], [-6.08, 5.1, 35.04], [-8.64, 3.35, 34.2], [-3.41, 3.35, 33.89], [-11.34, 3.35, 33.43], [-13.1, 5.09, 32.77], [-7.4, 5.09, 32.66], [-5.48, 3.36, 32.1], [-10.05, 5.09, 31.89], [-7.54, 3.35, 30.69]], "relaxed_positions_A": [[-12.13, 2.04, 7.16], [-8.92, 4.96, 7.15], [-9.84, 2.77, 7.81], [-6.64, 4.23, 7.8], [-9.44, 5.89, 9.04], [-12.65, 1.11, 9.04], [-11.76, 6.01, 9.1], [-8.55, 0.99, 9.11], [-6.42, 4.48, 10.89], [-9.64, 2.52, 10.89], [-8.9, 4.89, 10.9], [-12.12, 2.11, 10.91], [-12.15, 5.64, 13.07], [-8.93, 1.36, 13.07], [-9.65, 5.96, 13.12], [-6.44, 1.04, 13.12], [-9.46, 2.38, 14.92], [-12.68, 4.62, 14.92], [-11.8, 2.51, 14.92], [-8.59, 4.49, 14.92], [-6.44, 1.04, 16.72], [-9.65, 5.96, 16.72], [-8.93, 1.36, 16.77], [-12.15, 5.64, 16.77], [-12.15, 2.14, 18.93], [-8.93, 4.86, 18.93], [-9.65, 2.46, 18.97], [-6.44, 4.53, 18.97], [-9.46, 5.87, 20.77], [-12.68, 1.12, 20.77], [-11.8, 6.01, 20.77], [-8.59, 0.99, 20.77], [-6.44, 4.53, 22.58], [-9.65, 2.46, 22.58], [-8.93, 4.86, 22.62], [-12.15, 2.14, 22.62], [-12.09, 5.58, 24.83], [-8.89, 1.38, 24.72], [-9.6, 5.96, 24.86], [-6.41, 0.98, 24.79], [-9.45, 2.42, 26.55], [-12.68, 4.56, 26.68], [-11.79, 2.47, 26.56], [-8.55, 4.51, 26.69], [-6.62, 0.72, 27.87], [-10.02, 6.22, 28.04], [-8.95, 1.39, 28.38], [-12.24, 5.4, 28.63], [-5.7, 2.04, 7.16], [-2.49, 4.96, 7.15], [-3.41, 2.77, 7.81], [-0.21, 4.23, 7.8], [-3.01, 5.89, 9.04], [-6.22, 1.11, 9.04], [-5.33, 6.01, 9.1], [-2.12, 0.99, 9.11], [-19.28, 4.48, 10.89], [-3.21, 2.52, 10.89], [-2.47, 4.89, 10.9], [-5.69, 2.11, 10.91], [-5.72, 5.64, 13.07], [-2.5, 1.36, 13.07], [-3.22, 5.96, 13.12], [-0.01, 1.04, 13.12], [-3.03, 2.38, 14.92], [-6.25, 4.62, 14.92], [-5.37, 2.51, 14.92], [-2.15, 4.49, 14.92], [-0.01, 1.04, 16.72], [-3.22, 5.96, 16.72], [-2.5, 1.36, 16.77], [-5.72, 5.64, 16.77], [-5.72, 2.14, 18.93], [-2.5, 4.86, 18.93], [-3.22, 2.46, 18.97], [-0.01, 4.53, 18.97], [-3.03, 5.87, 20.77], [-6.25, 1.12, 20.77], [-5.37, 6.01, 20.77], [-2.15, 0.99, 20.77], [-0.01, 4.53, 22.58], [-3.22, 2.46, 22.58], [-2.5, 4.86, 22.62], [-5.72, 2.14, 22.62], [-5.69, 5.6, 24.76], [-2.44, 1.39, 24.81], [-3.21, 6.02, 24.78], [-19.24, 0.99, 24.83], [-2.99, 2.4, 26.67], [-6.2, 4.59, 26.63], [-5.33, 2.49, 26.58], [-2.09, 4.49, 26.55], [-0.29, 0.67, 27.92], [-3.28, 6.28, 27.85], [-2.52, 1.52, 28.59], [-5.58, 5.54, 28.46], [-18.56, 2.04, 7.16], [-15.35, 4.96, 7.15], [-16.27, 2.77, 7.81], [-13.07, 4.23, 7.8], [-15.87, 5.89, 9.04], [-19.08, 1.11, 9.04], [-18.19, 6.01, 9.1], [-14.98, 0.99, 9.11], [-12.85, 4.48, 10.89], [-16.07, 2.52, 10.89], [-15.33, 4.89, 10.9], [-18.55, 2.11, 10.91], [-18.58, 5.64, 13.07], [-15.36, 1.36, 13.07], [-16.08, 5.96, 13.12], [-12.87, 1.04, 13.12], [-15.89, 2.38, 14.92], [-19.11, 4.62, 14.92], [-18.23, 2.51, 14.92], [-15.02, 4.49, 14.92], [-12.87, 1.04, 16.72], [-16.08, 5.96, 16.72], [-15.36, 1.36, 16.77], [-18.58, 5.64, 16.77], [-18.58, 2.14, 18.93], [-15.36, 4.86, 18.93], [-16.08, 2.46, 18.97], [-12.87, 4.53, 18.97], [-15.89, 5.87, 20.77], [-19.11, 1.12, 20.77], [-18.23, 6.01, 20.77], [-15.02, 0.99, 20.77], [-12.87, 4.53, 22.58], [-16.08, 2.46, 22.58], [-15.36, 4.86, 22.62], [-18.58, 2.14, 22.62], [-18.53, 5.59, 24.8], [-15.34, 1.38, 24.79], [-16.05, 6.0, 24.8], [-12.87, 0.94, 24.77], [-15.85, 2.36, 26.68], [-19.05, 4.57, 26.66], [-18.19, 2.46, 26.67], [-15.01, 4.48, 26.6], [-12.96, 0.69, 27.94], [-16.3, 6.27, 27.92], [-15.28, 1.43, 28.55], [-18.56, 5.51, 28.55], [-4.4, 1.53, 48.86], [-1.89, 6.78, 47.65], [-6.5, 1.53, 47.41], [-4.56, 6.78, 46.92], [-18.15, 6.78, 46.63], [-0.66, 1.54, 46.08], [-8.55, 1.54, 45.67], [-3.33, 1.53, 45.36], [-5.88, 6.78, 44.52], [-0.68, 6.78, 44.13], [-15.51, 1.58, 43.74], [-8.59, 6.8, 43.71], [-10.57, 1.56, 43.61], [-4.65, 1.53, 42.95], [-13.02, 6.82, 42.56], [-2.71, 6.77, 42.48], [-17.53, 1.57, 42.25], [-7.28, 1.54, 42.22], [-15.62, 6.83, 41.78], [-9.74, 6.82, 41.13], [-11.71, 1.58, 41.04], [-4.83, 6.76, 41.01], [-0.26, 1.56, 40.49], [-14.38, 1.57, 40.22], [-16.9, 6.81, 39.34], [-11.74, 6.83, 39.07], [-7.15, 1.63, 38.54], [-0.28, 6.81, 38.52], [-2.25, 1.57, 38.43], [-15.66, 1.57, 37.78], [-4.71, 6.84, 37.39], [-13.73, 6.82, 37.33], [-9.27, 1.61, 37.09], [-18.26, 1.57, 37.0], [-7.34, 6.86, 36.62], [-1.44, 6.83, 35.95], [-3.41, 1.59, 35.88], [-15.83, 6.81, 35.84], [-11.31, 1.6, 35.37], [-6.09, 1.61, 35.06], [-8.62, 6.85, 34.2], [-3.41, 6.84, 33.9], [-11.3, 6.85, 33.42], [-13.08, 1.6, 32.77], [-7.37, 1.61, 32.62], [-5.41, 6.85, 32.19], [-10.04, 1.61, 31.89], [-7.62, 6.83, 30.77], [-4.4, 5.03, 48.86], [-1.89, 3.28, 47.65], [-6.5, 5.03, 47.41], [-4.56, 3.28, 46.92], [-18.15, 3.28, 46.63], [-0.66, 5.04, 46.08], [-8.55, 5.04, 45.67], [-3.33, 5.03, 45.36], [-5.88, 3.28, 44.52], [-0.68, 3.29, 44.13], [-15.51, 5.08, 43.74], [-8.59, 3.3, 43.71], [-10.57, 5.06, 43.61], [-4.65, 5.02, 42.95], [-13.02, 3.32, 42.56], [-2.71, 3.28, 42.48], [-17.53, 5.07, 42.25], [-7.28, 5.04, 42.22], [-15.62, 3.33, 41.78], [-9.74, 3.32, 41.13], [-11.71, 5.07, 41.04], [-4.83, 3.26, 41.01], [-0.26, 5.05, 40.49], [-14.38, 5.07, 40.22], [-16.9, 3.31, 39.34], [-11.74, 3.33, 39.07], [-7.15, 5.13, 38.54], [-0.28, 3.32, 38.52], [-2.25, 5.07, 38.43], [-15.66, 5.07, 37.78], [-4.71, 3.34, 37.39], [-13.73, 3.32, 37.33], [-9.27, 5.1, 37.09], [-18.26, 5.07, 37.0], [-7.33, 3.36, 36.62], [-1.43, 3.33, 35.97], [-3.41, 5.08, 35.88], [-15.83, 3.32, 35.84], [-11.3, 5.1, 35.37], [-6.08, 5.11, 35.06], [-8.62, 3.35, 34.2], [-3.41, 3.35, 33.91], [-11.31, 3.35, 33.42], [-13.07, 5.1, 32.78], [-7.36, 5.1, 32.65], [-5.42, 3.36, 32.16], [-10.03, 5.1, 31.89], [-7.58, 3.37, 30.72]], "largest_force_eV_per_A": 0.067}, "run_times": ["structure search with the learned potential PET-MAD and D3 (240 atoms): 361 s on 16 vCPUs (Intel Xeon).", "r²SCAN+rVV10 potentials and edges of a bulk crystal in our DFT code (12 atoms): 7 s on 16 vCPUs (AMD EPYC).", "HSE06 band edges of a bulk crystal in our DFT code (12 atoms): 14 s on 16 vCPUs (AMD EPYC).", "r²SCAN+rVV10 relaxation of a slab in our DFT code, 3 runs (96 to 240 atoms): 226 to 1,404 s each on 16 vCPUs (AMD EPYC, Intel Xeon).", "r²SCAN+rVV10 single point of a slab in our DFT code (240 atoms): 538 s on 60 vCPUs (Intel Xeon).", "r²SCAN+rVV10 single point of a slab in our DFT code, 2 runs (96 to 144 atoms): 147 to 251 s each on 16 vCPUs (AMD EPYC)."]}